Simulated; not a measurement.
{"series": "Adsorption of Ti(NMe2)4 on the Cl-ended (100) faces of Si and Ge", "what_changes": "the share of Ge", "about": "These values are gathered from the members' own records, and the series may have further members that aren't given here. A pair of members is compared in the methods that have both. The methods disagree on it if two put it in opposite orders, each by more than any stated margin, and it's otherwise too close to tell if one is within that margin. Signs are counted likewise. A percentage is null where the mean size is within the margin. Agreement between methods doesn't show that they're right.", "quantities": [{"quantity": "adsorption energy, in eV", "methods_and_checks": ["Plane-wave PAW DFT, with one adsorbate in a periodic slab's cell. A learned potential proposed the poses, r²SCAN+rVV10 relaxed the best, and the other functionals took its lowest structure, which they relaxed again on metals and left as it was elsewhere, so another form may be lower in them. Each value is for the lowest structure found in which the adsorbate stays whole, counted from the clean slab and the free adsorbate, and is negative for binding. A member that reacted in every start, or in effect in its lowest structure, is missing. Reactions weren't searched for and no barrier was calculated, so a member with no remark on a lower product may be only metastable too. Members can also differ in their cell, as each one's coverage shows, and unlike surfaces in their slab's thickness and in how fully they're ended."], "members": [{"member": "Si(100)-(2×1), with one Cl on each dimer atom", "note": "0.8 per nm²; no bond to the surface; its class is unchecked against measurements; its own record has a doubt", "r²SCAN+rVV10": -0.6, "rev-vdW-DF2": -0.54, "RPBE-D3": -0.54, "HSE06-D3": -0.64}, {"member": "Si₀.₅Ge₀.₅(100)-(2×1), with one Cl on each dimer atom", "note": "0.8 per nm²; no bond to the surface; the search also met a lower product of a reaction, at -1.63 eV in r²SCAN+rVV10; its class is unchecked against measurements; its own record has a doubt", "r²SCAN+rVV10": -0.61, "rev-vdW-DF2": -0.55, "RPBE-D3": -0.56, "HSE06-D3": -0.64}, {"member": "Ge(100)-(2×1), with one Cl on each dimer atom", "note": "0.8 per nm²; no bond to the surface; the search also met a lower product of a reaction, at -1.43 eV in r²SCAN+rVV10; its class is unchecked against measurements; its own record has a doubt", "r²SCAN+rVV10": -0.63, "rev-vdW-DF2": -0.59, "RPBE-D3": -0.58, "HSE06-D3": -0.63}], "agreement": {"margin": 0.05, "all methods": {"on_each_member's_sign": {"agree": 3, "disagree": 0}, "on_each_pair's_order": {"agree": 0, "disagree": 0, "too_close_to_tell": 3}}, "rev-vdW-DF2 against r²SCAN+rVV10": {"on_each_member's_sign": {"agree": 3, "disagree": 0}, "on_each_pair's_order": {"agree": 0, "disagree": 0, "too_close_to_tell": 3}, "mean_difference": 0.0533, "mean_absolute_difference_as_percent_of_the_mean_size": 8.7, "mean_absolute_difference_in_changes_between_members_as_percent_of_their_mean_size": null}, "RPBE-D3 against r²SCAN+rVV10": {"on_each_member's_sign": {"agree": 3, "disagree": 0}, "on_each_pair's_order": {"agree": 0, "disagree": 0, "too_close_to_tell": 3}, "mean_difference": 0.0533, "mean_absolute_difference_as_percent_of_the_mean_size": 8.7, "mean_absolute_difference_in_changes_between_members_as_percent_of_their_mean_size": null}, "HSE06-D3 against r²SCAN+rVV10": {"on_each_member's_sign": {"agree": 3, "disagree": 0}, "on_each_pair's_order": {"agree": 0, "disagree": 0, "too_close_to_tell": 3}, "mean_difference": -0.0233, "mean_absolute_difference_as_percent_of_the_mean_size": 3.8, "mean_absolute_difference_in_changes_between_members_as_percent_of_their_mean_size": null}}}]}